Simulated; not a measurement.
{"property": "nucleation of a metal on a surface: a small cluster, flat against heaped", "metal": "Ta", "atoms": 6, "substrate": "Al(111)", "series": ["Ta clusters on Al(111), by the number of atoms", "Clusters of 6 atoms on Al(111), by the metal", "Clusters of 6 Ta atoms, by the substrate"], "slab": "The slab was cut from the bulk crystal, and its lowest 32 atoms are held. Its cell has 64 atoms.", "method": "Plane-wave PAW DFT in our DFT code, with a dipole correction, a 3×3 k-mesh and 0.15 eV of Gaussian smearing, from which the energies are extrapolated to none. r²SCAN+rVV10 (cutoff 450 eV) chose the structures. RPBE (420 eV) and PBEsol (420 eV) relaxed those again wherever they give a value, with no wider search. Each of these has its own lattice constant. In our DFT code each final energy had a search for lower electronic states with collinear spins, which doesn't try every magnetic order. There is no spin–orbit, zero-point or thermal term, and no vibrations were calculated. The free atom is in each method's lowest state, which needn't be the real atom's.", "search": "The learned potentials PET-MAD-S v1.6.0 and PET-OMat-S v1.0.0 (with D3) relaxed 240 random, grown and altered starts, and any that split or came within 4.3 Å of its periodic image was dropped. r²SCAN+rVV10 at 450 eV on a 2×2 k-mesh shifted off Γ began to relax 13 of their low structures, and went on with 5, of which 3 had the full settings. A potential also chose some of the relaxations' steps, but every structure here ends on DFT's own forces (at most 0.06 eV/Å, or 0.08 in the other relaxed methods).", "definitions": "A cluster is heaped if an atom sits on top of others, or stands over 1.2 Å above one and clearly further from the slab, so an upright one counts. Any other is called flat, and can be tilted, puckered or even three-dimensional. Either may be a saddle. One under which a bond of the slab has parted counts apart, as reacted. Reactions, alloying and defects weren't searched for. But for their difference, the energies are of the lower of flat and heaped, and a positive binding is a gain.", "known_errors": "This method missed our own marks against measurements. In r²SCAN+rVV10, dimers' binding on metals had a median error of 47% (0.09 eV; always guessing the measured median gives 34%), too strong in 6 of 14, with the right sign in 10 of 11 changes over 0.1 eV. Lone atoms' binding, nearly all on metals, had a median error of 26% (0.53 eV; always guessing the measured median gives 15%), too strong in 21 of 26, with the right sign in 48 of 62 changes over 0.1 eV. Whether the flat cluster of six is the lower gave the observed wetting in 50 of 59 pairs, and wrongly said 'wets' in 9 and 'does not wet' in 0, while guessing that metals alone are wetted gets 50. No nitride, silica or passivated face was among these. A search of twice the effort from another seed, on 25 random pairs of this sort, ended over 0.1 eV lower for 8 of 129 structures and as much higher for 1 (by at most 1.2 eV, or 11% of that one's binding against free atoms). It found 6 forms that the first hadn't, and missed 3. With a denser mesh (and a metal one layer thicker) or a wider sheet, the binding per atom of 12 clusters of four against free atoms moved by at most 0.09 eV (2%). Heaped less flat moved by at most 0.11 eV (10% of its mean size), but for one case whose new search missed the lowest heap, by 2.0 eV.", "doubts": ["Some of these results are doubtful; see the notes after them."], "energies_eV": {"heaped less flat, for the whole cluster (positive if flat is lower)": {"r²SCAN+rVV10": -0.07}, "binding per atom, against lone adatoms": {"r²SCAN+rVV10": 2.07}, "binding of the last atom, against a lone adatom": {"r²SCAN+rVV10": 2.49}, "energy per atom over the bulk metal": {"r²SCAN+rVV10": 1.94}, "binding per atom, against free atoms": {"r²SCAN+rVV10": 6.37}, "binding against two clusters, of 3 and 3 atoms": {"r²SCAN+rVV10": 1.49}}, "changes_of_form": ["In RPBE the heaped cluster reacted with the surface.", "In PBEsol the heaped cluster reacted with the surface."], "reacted_over_the_lowest_intact_in_r²SCAN+rVV10_eV": -5.91, "structures_in_r²SCAN+rVV10": {"surface_cell_ang": [[11.28, 0.0], [5.64, 9.77]], "flat": {"shape": "planar", "raised_atoms": 0, "distances_between_neighbours_ang": [2.56, 2.61, 2.66, 2.68, 2.68, 2.73, 2.8, 2.93, 2.97], "each_atom's_nearest_in_the_slab_ang": ["Al 2.65, Al 2.72, Al 2.75, Al 2.98", "Al 2.62, Al 2.79, Al 2.85", "Al 2.61, Al 2.75, Al 2.97", "Al 2.62, Al 2.81, Al 2.87", "Al 2.66, Al 2.68, Al 2.81, Al 2.82", "Al 2.65, Al 2.68, Al 2.74, Al 2.82"], "heights_over_the_clean_slab's_highest_atom_but_H_ang": [1.87, 2.06, 2.1, 2.06, 2.03, 2.13], "largest_move_of_a_slab_atom_but_H_ang": 0.8, "atoms'_Hirshfeld_moments_muB": [0.4, -0.3, 0.5, -0.4, 0.2, 0.0], "moment_of_the_cell_muB": 0.6, "work_function_eV": 4.04, "binding_within_the_cluster_lifted_off_and_frozen_eV": 21.31, "binding_of_that_frozen_cluster_to_the_slab_eV": 16.83, "distance_to_its_periodic_image_ang": 4.9, "atoms_from_its_middle_ang": ["Ta -2.36 -0.11 -0.17", "Ta -0.22 1.37 0.02", "Ta 0.17 -1.57 0.06", "Ta 2.29 0.15 0.02", "Ta 2.73 -2.38 -0.01", "Ta -2.61 2.55 0.09"], "nearest_slab_atoms_ang": ["Al -0.71 -0.80 -2.27", "Al 1.15 1.55 -2.21", "Al 2.07 -1.11 -2.27", "Al -1.84 1.57 -2.25", "Al -3.75 -1.04 -2.23", "Al 3.73 -3.52 -2.19", "Al -3.35 3.92 -2.10", "Al -4.64 1.41 -1.35", "Al 0.84 -3.51 -1.77", "Al 4.79 -0.99 -1.31", "Al 3.86 1.56 -1.83", "Al -0.53 3.90 -1.26", "Al -1.94 -3.12 -1.35"]}, "heaped": {"shape": "three-dimensional", "raised_atoms": 1, "distances_between_neighbours_ang": [2.55, 2.55, 2.62, 2.66, 2.7, 2.71, 2.77, 2.8, 2.81, 2.83, 3.31], "each_atom's_nearest_in_the_slab_ang": ["Al 2.66, Al 2.73, Al 2.85, Al 2.94", "Al 2.58, Al 2.68, Al 2.82, Al 2.91", "Al 2.69, Al 2.77, Al 2.85, Al 2.96", "Al 2.65, Al 2.78, Al 2.91", "Al 4.14", "Al 2.58, Al 2.70, Al 2.72"], "heights_over_the_clean_slab's_highest_atom_but_H_ang": [2.0, 1.92, 2.16, 2.08, 3.9, 1.86], "largest_move_of_a_slab_atom_but_H_ang": 0.79, "atoms'_Hirshfeld_moments_muB": [0.0, 0.0, 0.0, 0.0, 0.0, 0.0], "moment_of_the_cell_muB": 0.0, "work_function_eV": 3.6, "binding_within_the_cluster_lifted_off_and_frozen_eV": 24.47, "binding_of_that_frozen_cluster_to_the_slab_eV": 13.74, "distance_to_its_periodic_image_ang": 6.3, "atoms_from_its_middle_ang": ["Ta 1.93 -1.00 -0.32", "Ta -0.61 1.11 -0.40", "Ta 2.04 1.61 -0.16", "Ta -0.84 -1.57 -0.24", "Ta 0.58 0.03 1.58", "Ta -3.10 -0.19 -0.46"], "nearest_slab_atoms_ang": ["Al -4.42 0.45 -2.58", "Al -1.43 0.02 -2.60", "Al 0.46 -2.18 -2.46", "Al 1.31 0.44 -2.47", "Al 0.28 2.95 -2.13", "Al -2.72 -2.25 -2.16", "Al 3.22 -2.10 -2.47", "Al 3.12 2.90 -2.36", "Al -2.66 2.50 -1.77", "Al 4.20 0.40 -1.57", "Al -5.38 -2.00 -1.87"]}, "reacted": {"shape": "three-dimensional", "distances_between_neighbours_ang": [2.63, 2.7, 2.74, 2.83, 2.91, 2.92, 2.94, 2.98, 3.1], "each_atom's_nearest_in_the_slab_ang": ["Al 2.61, Al 2.67, Al 2.72, Al 2.81, Al 2.88, Al 2.89", "Al 2.68, Al 2.74, Al 2.81, Al 2.88", "Al 2.68, Al 2.80, Al 2.82, Al 2.82, Al 2.84, Al 2.85", "Al 2.65, Al 2.69, Al 2.72", "Al 2.73, Al 2.74, Al 2.74, Al 2.77, Al 2.85, Al 2.86", "Al 2.64, Al 2.70, Al 2.73, Al 2.79, Al 2.79, Al 2.82"], "heights_over_the_clean_slab's_highest_atom_but_H_ang": [1.86, 1.71, -0.06, 1.66, -0.17, -0.09], "slab_bonds_parted": {"Al–Al": 41}, "largest_move_of_a_slab_atom_but_H_ang": 3.73, "atoms'_Hirshfeld_moments_muB": [0.0, 0.0, 0.0, 0.0, 0.0, 0.0], "moment_of_the_cell_muB": 0.0, "work_function_eV": 4.23, "distance_to_its_periodic_image_ang": 5.4, "atoms_from_its_middle_ang": ["Ta -0.77 2.02 1.05", "Ta 1.29 0.22 0.89", "Ta -3.04 1.16 -0.88", "Ta -1.30 -0.54 0.84", "Ta 0.57 -1.88 -0.99", "Ta 3.25 -0.99 -0.91"], "nearest_slab_atoms_ang": ["Al -1.17 3.29 -1.20", "Al 1.99 -0.66 -3.20", "Al -0.31 0.70 -1.28", "Al -0.26 4.65 1.00", "Al 3.69 1.36 0.54", "Al -1.97 1.71 -3.28", "Al -1.51 -3.20 0.47", "Al 5.76 -0.05 -0.62", "Al -3.40 -1.61 -0.52", "Al 0.82 -3.45 -3.20", "Al 2.72 -3.57 -0.19", "Al 0.34 -4.60 -0.71", "Al -0.71 -0.96 -3.26", "Al 5.34 -2.77 -0.41", "Al 1.75 2.75 2.03", "Al 4.93 -0.76 -3.16", "Al -5.43 2.61 -0.52", "Al -3.10 3.63 0.53", "Al 1.49 2.65 -0.63", "Al -4.86 1.64 -3.09", "Al -3.44 -0.70 -3.07", "Al 3.57 -3.13 -2.90", "Al 3.60 1.56 -2.38", "Al -1.81 -3.27 -2.36", "Al -3.40 3.99 -2.55"]}}, "lone_adatom": {"binding_against_the_free_atom_eV": {"r²SCAN+rVV10": 4.3, "RPBE": 4.02, "PBEsol": 5.09}, "in_r²SCAN+rVV10": {"each_atom's_nearest_in_the_slab_ang": ["Al 2.52, Al 2.52, Al 2.69, Al 2.83"], "heights_over_the_clean_slab's_highest_atom_but_H_ang": [1.78], "largest_move_of_a_slab_atom_but_H_ang": 0.39, "atoms'_Hirshfeld_moments_muB": [0.9], "moment_of_the_cell_muB": 1.0, "work_function_eV": 3.74}}, "free_atom's_unpaired_electrons": {"r²SCAN+rVV10": 3.0, "RPBE": 3.0, "PBEsol": 3.0, "r²SCAN+rVV10 in VASP": 3.0}, "bulk_metal_cohesive_energy_eV": {"r²SCAN+rVV10": 8.31, "RPBE": 7.48, "PBEsol": 8.93}, "clean_slab_in_r²SCAN+rVV10": {"work_function_eV": 4.14}, "other_runs": "Those of the lone adatom, the clean slab and the other references are in this pair's record of two atoms, and each smaller cluster's in its own.", "notes_on_the_results": {"doubts": ["With 5 and 6 Ta a learned potential gave a lower structure that came too near its periodic image, such as an endless chain, so a larger cell may hold a lower and longer shape.", "With 4, 5 and 6 Ta a reacted structure lies lower in r²SCAN+rVV10, so the intact ones that the energies use are only metastable.", "The program questioned the state or energy of the flat cluster in r²SCAN+rVV10 (unconfirmed_state)."]}, "run_times": ["search for a cluster's structures on the learned potential PET-MAD-S v1.6.0 (70 atoms): 844 s on 8 vCPUs (Intel Xeon).", "search for a cluster's structures on the learned potential PET-OMat-S v1.0.0 (70 atoms): 330 s on 8 vCPUs (Intel Xeon).", "r²SCAN+rVV10 points of a first look at a cluster (first steps chosen on PET-MAD-S v1.6.0, corrected to them), in our DFT code, 7 runs (70 atoms): 68 to 130 s each on 8 vCPUs (AMD EPYC 9755, Intel Xeon).", "r²SCAN+rVV10 points of a first look at a cluster (first steps chosen on PET-OMat-S v1.0.0, corrected to them), in our DFT code, 6 runs (70 atoms): 57 to 102 s each on 8 vCPUs (AMD EPYC, AMD EPYC 9755, Intel Xeon).", "r²SCAN+rVV10 points that relax a cluster (first steps chosen on PET-MAD-S v1.6.0, corrected to them), in our DFT code (70 atoms): 156 s on 8 vCPUs (Intel Xeon).", "r²SCAN+rVV10 points that relax a cluster, with the search for lower states (first steps chosen on PET-MAD-S v1.6.0, corrected to them), in our DFT code, 3 runs (70 atoms): 513 to 2,027 s each on 16 vCPUs (AMD EPYC, Intel Xeon, Intel Xeon 6975P-C).", "RPBE points that relax a cluster, with the search for lower states (first steps chosen on PET-MAD-S v1.6.0, corrected to them), in our DFT code, 2 runs (70 atoms): 215 to 249 s each on 16 vCPUs (AMD EPYC, Intel Xeon).", "PBEsol points that relax a cluster, with the search for lower states (first steps chosen on PET-MAD-S v1.6.0, corrected to them), in our DFT code, 2 runs (70 atoms): 211 to 367 s each on 16 vCPUs (AMD EPYC).", "r²SCAN+rVV10 single points of a cluster lifted off its slab, with the search for lower states, in our DFT code, 2 runs (6 atoms): 450 to 1,381 s each on 8 vCPUs (AMD EPYC 9755, Intel Xeon)."]}